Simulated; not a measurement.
{"formula": "La7Pd2S2", "space_group": "Imm2", "property": "Bader charges", "method": {"name": "r²SCAN, with Bader's analysis of the density", "program": "our DFT code", "known_error": "In our tests on over 100 crystals, our DFT code's and VASP's mean charges of an element differed by 0.01 e in the median, and by about 0.3 e at most, in perchlorates, where our DFT code's match a calculation with all the electrons."}, "notes": ["Sites are numbered by element in the order of the structure's list, and are given only where an element's atoms differ by 0.05 e or more.", "A range is over the atoms of one site, which the magnetic order or its distortion makes unlike.", "A Bader charge is not an oxidation state: in a salt it's usually smaller, and in an alloy it also counts how the atoms share the space.", "Our own script averages the atoms' charges, and gives any maximum of the density on a bond between two like atoms of a non-metal or metalloid to those atoms.", "Electrons between the atoms, as in an electride, count as an atom's unless the density has a maximum there."], "caution": "The crystal's structure or ground state is in some doubt; see the notes after the results.", "values": {"mean_charges_e": {"La": 0.97, "Pd": -1.87, "S": -1.53}, "charges_of_unlike_sites_e": {"La1": 0.83, "La2": 1.12, "La3": 0.78, "La4": {"from": 1.05, "to": 1.13}}, "mean_basin_volumes_Å3": {"La": 28.0, "Pd": 31.9, "S": 27.9}}, "structure": {"cell": {"a": 4.048, "b": 16.12, "c": 9.667}, "sites": [["La", "2a", 0, 0, 0], ["La", "4d", 0, 0.1102, 0.4013], ["La", "4d", 0, 0.3172, 0.5997], ["La", "4d", 0, 0.3692, 0.2284], ["Pd", "4d", 0, 0.2441, 0.9056], ["S", "2a", 0, 0, 0.6808], ["S", "2b", 0, 0.5, 0.7382]], "relaxed_in": "r²SCAN", "starting_structure": "a guess, made by putting other elements into a structure that a learned potential had relaxed, and scaling its cell"}, "ground_state": {"method": "r²SCAN", "program": "our DFT code", "energy_above_hull_meV_per_atom": 127, "magnetic_order": "antiferromagnetic"}, "notes_on_the_results": {"notes": ["The remaining notes are on the crystal's structure and ground state.", "DFT often gives a metal weak moments that the real one lacks, so this one's may not be real.", "In its magnetic order, a distortion shifts atoms by up to 0.06 Å, which is averaged out in the structure that is given."]}, "run_times": {"this_property": ["Our DFT code, r²SCAN single point with Bader charges, with its SCF unconverged (44 atoms, 90 k-points, spin-polarised): 47 min on 16 vCPUs (AMD EPYC).", "Our DFT code, r²SCAN single point with Bader charges (44 atoms, 90 k-points, spin-polarised): 61 min on 32 vCPUs (AMD EPYC).", "Together these used 45 vCPU-hours."]}}